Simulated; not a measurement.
{"formula": "FrEuF3", "space_group": "Pm-3m", "property": "magnetic ground state among collinear orders", "method": {"name": "r²SCAN", "program": "dft", "known_error": "On compounds whose moments are Eu's in our tests, it told rightly whether a magnet has a net moment or is an antiferromagnet in 40 of 65, gave a net moment to 25 of the 51 antiferromagnets, and gave moments to all 6 that have no magnetic order."}, "notes": ["The moments are spins alone, and a site's is that within a sphere whose radius is about 0.4 of its atom's shortest bond.", "The values with spin–orbit coupling rest on a further run, with no atom moved and the spins started along c. All the others leave it out.", "The polarisation is averaged over about 0.1 eV.", "Nearly all the compounds of Fr from which the hull is built are copies of like elements' compounds, so a missing competing phase is likelier than usual.", "r²SCAN can make the volume of a compound of divalent Eu 5% too small.", "r²SCAN can choose the wrong magnetic order in a metal."], "caution": "Some of these results are doubtful; see the notes after them.", "values": {"magnetic_order": "ferromagnetic", "kind_of_order_is_decided_in_this_method": false, "net_moment_μB_per_formula_unit": 6.99, "magnetisation_T": 0.74, "site_moments_μB": {"Eu": 6.72}, "spin_polarisation_at_fermi_level_percent": 99, "with_spin_orbit": {"sizes_of_spin_moments_μB": {"Eu": 6.68}, "net_spin_moment_μB_per_formula_unit": 6.97}, "without_it_on_the_same_k_points": {"sizes_of_spin_moments_μB": {"Eu": 6.72}, "net_spin_moment_μB_per_formula_unit": 6.99}, "list_of_orders": [{"order": "parallel spins", "energy_meV_per_magnetic_atom": 0}, {"order": "spins opposed in 1/3 of the Eu–Eu pairs at 4.80 Å", "energy_meV_per_magnetic_atom": 1.1}, {"order": "spins opposed in 2/3 of the Eu–Eu pairs at 4.80 Å", "energy_meV_per_magnetic_atom": 1.8}, {"order": "spins opposed in all of the Eu–Eu pairs at 4.80 Å", "energy_meV_per_magnetic_atom": 3.0}]}, "structure": {"cell": {"a": 4.802}, "sites": [["Fr", "1a", 0, 0, 0], ["Eu", "1b", 0.5, 0.5, 0.5], ["F", "3c", 0, 0.5, 0.5]], "relaxed_in": "r²SCAN", "starting_structure": "a guess, made by putting other elements into another crystal's structure, with its cell estimated from like compounds, by learned potentials and a fit to DFT's volumes"}, "ground_state": {"method": "r²SCAN", "program": "dft", "energy_above_hull_meV_per_atom": 3}, "notes_on_the_results": {"notes": ["By their coarse meshes of k-points, the list's energies can be several meV off.", "One spin's valence bands overlap the other's conduction bands, or nearly do, so the crystal isn't a half-metal. For that and for its polarisation, the Fermi level is found with no smearing, since smearing would put it beyond both of those edges.", "The magnetic order is undecided, since the lowest states are too close to rank with confidence. One of them has opposed spins and no net moment, and the values are for another. The pairs that F bridges at over 140° are Eu–F–Eu at 4.80 Å (180°).", "This is the lowest state found from eight collinear starts. The list's distances and energies, per Eu, are from rougher runs with fewer k-points, on the structure relaxed from parallel spins. With the full k-points, and relaxed only where that promised a gain, the best other state lies 2.0 meV per Eu higher.", "It isn't a half-metal: the minority spin has a gap of 6.85 eV, but the Fermi level lies 0.14 eV above it. r²SCAN puts europium's filled 4f states too high, which often closes a gap, and then makes its magnetic order and spin polarisation unreliable. In that functional the crystal's electrons nearly fill whole bands, so the real one may well be a semiconductor."]}}